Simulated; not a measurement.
{"property": "segregation of a dopant, solute or vacancy to a planar fault", "host": "Ru", "host_structure": "hcp", "fault": "coherent twin boundary on (1 0 -1 1)", "guest": "Y on a site of Ru", "series": ["Guests on sites of Ru at the coherent twin boundary on (1 0 -1 1) in hcp Ru"], "definition": "A segregation energy is that of the cell with the guest at a site, less that with it at the reference, 8.4 Å from the fault's middle. A negative one means that the fault binds the guest. The crystal is mirrored across the boundary.", "method": "r²SCAN, with plane waves and PAW, in a fixed periodic cell of 252 sites, in which the faults lie 19 Å apart and the guest 9.7 Å from its images. The learned potential PET-MAD, which knows no charge, relaxed 15 starts, with the guest or its neighbours pushed off each site. r²SCAN relaxed every atom, from each ideal site, keeping each start's symmetry. The plane waves faded out smoothly about a cutoff of 450 eV, with Gaussian smearing of 0.2 eV, and energies are taken to zero width. It was relaxed on 4×3×1 k-points, and its energy is on 7×6×1 (generalised). The DFT code's search for lower electronic states ran on each final structure, on the coarser mesh, and included magnetic ones. PBEsol and RPBE repeated the main sites as single points on r²SCAN's structures, at 360 and 360 eV. The structures were scaled by 0.996 for PBEsol and 1.011 for RPBE, which brings the pure host to that functional's own volume. There is no spin–orbit coupling, and no vibration or temperature. Neighbours are listed out to 3.22 Å, or to 1.22 times the nearest one's distance if that is more.", "known_errors": "These segregation energies haven't been checked against measurements. Wider or longer cells, or denser k-meshes, moved the energies of ten substitutional solutes in nonmagnetic elemental metals by 0.005 eV (5%) on average, and at most by 0.02. Larger cells weren't tried in compounds. A search with three times the starts and no symmetry changed one of 13 cases drawn at random, none of them an interstitial, by over 0.01 eV. That was Ni in TiN, by 0.06, which can leave its site in several directions. A metal's expansion is an estimate, corrected by the finer mesh's stress and a guessed stiffness, and can differ by 0.05 Å from its relaxed structure's.", "segregation_energy_on_the_tighter_site_in_the_fault's_middle_plane_eV": {"r2SCAN": 0.334, "PBEsol": 0.311, "RPBE": 0.33}, "agreement": "The methods agree on the sign. They span 0.023, or 7% of their mean size.", "lowest_site_near_the_fault": {"height_ang": 0.0, "segregation_energy_eV": {"r2SCAN": -0.744, "PBEsol": -0.754, "RPBE": -0.707}}, "sites": [{"height_ang": 0.0, "segregation_energy_eV": {"r2SCAN": 0.334, "PBEsol": 0.311, "RPBE": 0.33}, "r2SCAN": {"without_the_guest": {"neighbours_ang": "2 Ru at 2.526, 4 Ru at 2.610, 2 Ru at 2.617, 1 Ru at 2.623, 2 Ru at 2.704", "bader_charge_e": 0.0}, "neighbours_ang": "2 Ru at 2.642, 2 Ru at 2.721, 1 Ru at 2.727, 4 Ru at 2.732, 2 Ru at 2.778", "move_off_the_site_ang": 0.0, "bader_charge_e": 1.41, "segregation_on_the_coarser_mesh_eV": 0.299}}, {"height_ang": 0.0, "segregation_energy_eV": {"r2SCAN": -0.744, "PBEsol": -0.754, "RPBE": -0.707}, "r2SCAN": {"without_the_guest": {"neighbours_ang": "2 Ru at 2.617, 1 Ru at 2.623, 2 Ru at 2.704, 4 Ru at 2.726, 4 Ru at 2.886", "bader_charge_e": 0.0}, "neighbours_ang": "1 Ru at 2.699, 2 Ru at 2.707, 2 Ru at 2.810, 4 Ru at 2.837, 4 Ru at 2.960", "move_off_the_site_ang": 0.03, "bader_charge_e": 1.51, "segregation_on_the_coarser_mesh_eV": -0.777}}, {"height_ang": -1.89, "segregation_energy_eV": {"r2SCAN": -0.137}, "r2SCAN": {"without_the_guest": {"neighbours_ang": "3 Ru at 2.609, 1 Ru at 2.675, 2 Ru at 2.685, 2 Ru at 2.704, 2 Ru at 2.716, 2 Ru at 2.726", "bader_charge_e": -0.01}, "neighbours_ang": "1 Ru at 2.665, 2 Ru at 2.738, 2 Ru at 2.761, 3 Ru at 2.803, 2 Ru at 2.838, 2 Ru at 2.845", "move_off_the_site_ang": 0.12, "bader_charge_e": 1.47, "segregation_on_the_coarser_mesh_eV": -0.174}}, {"height_ang": -8.07, "segregation_energy_eV": {"r2SCAN": 0.023}, "r2SCAN": {"without_the_guest": {"neighbours_ang": "6 Ru at 2.642, 6 Ru at 2.705", "bader_charge_e": 0.0}, "neighbours_ang": "3 Ru at 2.746, 2 Ru at 2.752, 1 Ru at 2.761, 2 Ru at 2.793, 4 Ru at 2.800", "move_off_the_site_ang": 0.0, "bader_charge_e": 1.47, "segregation_on_the_coarser_mesh_eV": 0.017}}, {"height_ang": -8.41, "role": "the reference", "stands_at_eV": 0.0, "r2SCAN": {"without_the_guest": {"neighbours_ang": "6 Ru at 2.643, 4 Ru at 2.702, 2 Ru at 2.705", "bader_charge_e": 0.0}, "neighbours_ang": "3 Ru at 2.744, 2 Ru at 2.755, 1 Ru at 2.762, 2 Ru at 2.792, 2 Ru at 2.797, 2 Ru at 2.802", "move_off_the_site_ang": 0.0, "bader_charge_e": 1.47}}], "relaxation_volume_at_the_reference_from_the_cell's_pressure_r2SCAN_ang3": 10.0, "clean_fault_r2SCAN": {"energy_mJ_per_m2": 589, "expansion_along_the_normal_ang": 0.06, "volume_for_each_site_ang3": 13.55}, "perfect_crystal_r2SCAN": {"space_group": "P6_3/mmc (194)", "unstrained_cell_to_which_the_indices_refer": {"a_ang": 2.704, "b_ang": 2.704, "c_ang": 4.263, "alpha": 90.0, "beta": 90.0, "gamma": 120.0}, "bulk_modulus_at_fixed_shape_and_sites_GPa": 338}, "structures_r2SCAN": {"about": "The atoms are those nearest the guest, in Å from it, with z along the fault's normal.", "cell_ang": [[0.0, -9.727, 0.0], [9.465, 4.864, 0.0], [0.0, 0.0, 37.078]], "at_a_height_of_0.0_ang": ["Y 0.000 0.000 0.000", "Ru 0.000 -1.135 -2.386", "Ru 0.000 -1.135 2.386", "Ru 1.396 -2.335 0.000", "Ru -1.396 -2.335 0.000", "Ru 0.000 2.727 0.000", "Ru 1.427 1.233 -1.976", "Ru 1.427 1.233 1.976", "Ru -1.427 1.233 -1.976", "Ru -1.427 1.233 1.976", "Ru 2.778 -0.007 0.000", "Ru -2.778 -0.007 0.000", "Ru 2.690 -1.091 -2.281", "Ru 2.690 -1.091 2.281", "Ru -2.690 -1.091 -2.281", "Ru -2.690 -1.091 2.281", "Ru -2.689 2.594 0.000", "Ru 2.689 2.594 0.000", "Ru 0.000 -3.666 -1.876", "Ru 0.000 -3.666 1.876", "Ru 1.359 0.023 -4.325", "Ru 1.359 0.023 4.325", "Ru -1.359 0.023 -4.325", "Ru -1.359 0.023 4.325", "Ru 0.000 2.283 -3.976", "Ru 0.000 2.283 3.976", "Ru -1.355 3.786 -2.286", "Ru -1.355 3.786 2.286", "Ru 1.355 3.786 -2.286", "Ru 1.355 3.786 2.286"], "at_the_reference": ["Y 0.000 0.000 0.000", "Ru 1.404 2.330 0.362", "Ru -1.404 2.330 0.362", "Ru 0.000 -2.723 0.349", "Ru -1.399 -1.556 -1.792", "Ru 1.399 -1.556 -1.792", "Ru 0.000 1.171 2.501", "Ru 2.792 0.001 0.005", "Ru -2.792 0.001 0.005", "Ru -1.399 -1.151 2.131", "Ru 1.399 -1.151 2.131", "Ru 1.393 1.157 -2.139", "Ru -1.393 1.157 -2.139", "Ru -2.684 -2.597 0.336", "Ru 2.684 -2.597 0.336", "Ru 0.000 3.354 -1.704", "Ru 2.688 1.125 2.395", "Ru -2.688 1.125 2.395", "Ru 0.000 -0.378 -3.760", "Ru 0.000 3.735 2.050", "Ru 0.000 -3.735 -2.059", "Ru -1.360 -3.752 2.403", "Ru 1.360 -3.752 2.403", "Ru 2.701 3.389 -1.720", "Ru -2.701 3.389 -1.720", "Ru 4.065 2.262 0.350", "Ru -4.065 2.262 0.350", "Ru -4.066 -1.505 -1.727", "Ru 4.066 -1.505 -1.727", "Ru 1.357 0.006 4.469"]}, "run_times": ["r²SCAN relaxation of the perfect crystal, in the DFT code (2 atoms): 19 s on 8 vCPUs (AMD EPYC).", "a search of a boundary's structures on the learned potential PET-MAD (36 atoms): 39 s on 16 vCPUs (Intel Xeon).", "r²SCAN relaxation of a fault, with single points of it and of the perfect crystal, in the DFT code (36 atoms): 875 s on 16 vCPUs (AMD EPYC).", "a search of a guest's sites and forms on the learned potential PET-MAD (252 atoms): 98 s on 16 vCPUs (AMD EPYC).", "r²SCAN runs of the wide cell without a guest, in the DFT code, 2 runs (252 atoms): 1,002 to 3,319 s each on 16 vCPUs (AMD EPYC 9755, Intel Xeon).", "r²SCAN relaxation and single point of a guest at one site, in the DFT code, 5 runs (252 atoms): 2,900 to 8,824 s each on 32 vCPUs (AMD EPYC, AMD EPYC 9755, Intel Xeon).", "PBEsol search for the perfect crystal's volume, in the DFT code (2 atoms): 7 s on 8 vCPUs (AMD EPYC).", "PBEsol single points on r²SCAN's structures, in the DFT code, 3 runs (252 atoms): 56 to 77 s each on one H100.", "RPBE search for the perfect crystal's volume, in the DFT code (2 atoms): 9 s on 8 vCPUs (AMD EPYC).", "RPBE single points on r²SCAN's structures, in the DFT code, 3 runs (252 atoms): 54 to 78 s each on one H100."]}